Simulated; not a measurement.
{"material": "amorphous La₄₆Si₃₉Ta₁₅ oxynitride with 39% N", "family": "silicate, aluminate and oxynitride glasses", "design": {"Al": 0, "Mg": 0, "Sr": 0, "La": 46, "Y": 0, "Sc": 0, "Ta": 15, "Ti": 0, "nitrogen": 39}, "nominal_atomic_percent": {"La": 18.08, "Si": 15.33, "Ta": 5.9, "O": 37.02, "N": 23.67}, "method": "One small cell of this glass, which a learned potential quenched from the melt. r²SCAN in the DFT code relaxed the atoms without spin, in a cell whose volume the potential had set, and HSE06 was run on the result. A gap lies between a cell's highest filled and lowest empty levels at Γ, so tail and defect states count. The formation energy is from the elements' crystals and O₂ and N₂ molecules, with no correction. The quench is many orders of magnitude faster than any real melt's, and the glass has no hydrogen or pores, so a deposited film may be denser or lighter. This composition may crystallise, unmix or lose nitrogen when it is really melted.", "check_against_measurements": "None of these values has been checked against measurements.", "atoms_in_the_cell": {"La": 14, "N": 19, "O": 29, "Si": 12, "Ta": 5}, "shows_crystalline_order": false, "formation_energy_ev_per_atom": -2.497, "r2scan_gap_ev": 3.085, "hse06_gap_ev": 3.963, "relaxation": {"converged": true, "steps": 10, "energy_change_ev": -0.321, "largest_force_left_ev_per_angstrom": 0.027}, "structure_from_the_learned_potential": {"cubic_cell_side_angstrom": 10.506, "positions_angstrom": {"La": [[8.078, 7.101, 4.206], [8.834, 3.208, 4.582], [6.336, 0.588, 6.297], [9.347, 5.139, 7.628], [5.855, 4.47, 6.299], [6.648, 7.964, 0.787], [7.86, 2.296, 9.342], [10.354, 9.834, 4.473], [0.027, 6.86, 0.31], [1.19, 1.85, 9.011], [2.515, 2.585, 5.123], [3.356, 4.678, 0.481], [4.463, 0.692, 0.127], [5.218, 7.651, 7.48]], "N": [[4.465, 5.604, 2.696], [5.247, 3.273, 4.254], [7.889, 4.781, 10.377], [0.27, 6.703, 4.467], [8.712, 0.98, 1.122], [5.854, 3.83, 8.765], [0.375, 3.832, 5.602], [7.443, 1.269, 3.7], [4.992, 2.867, 1.682], [9.402, 3.649, 2.011], [2.691, 10.35, 8.95], [9.419, 0.162, 8.979], [3.509, 8.008, 3.717], [5.746, 1.129, 8.721], [2.024, 8.298, 0.298], [2.723, 7.942, 8.04], [4.545, 0.386, 4.123], [0.569, 0.145, 0.803], [8.106, 9.133, 6.434]], "O": [[2.864, 10.186, 2.21], [7.569, 2.564, 6.562], [8.905, 8.792, 0.296], [1.614, 5.837, 1.781], [9.863, 3.223, 8.702], [1.883, 5.636, 9.368], [5.537, 6.699, 5.161], [6.305, 10.452, 1.676], [4.388, 2.583, 6.818], [8.492, 9.393, 3.015], [1.913, 1.229, 6.821], [5.427, 6.098, 10.304], [9.688, 7.359, 8.544], [0.505, 9.374, 6.777], [4.336, 9.633, 6.584], [0.306, 1.587, 3.58], [3.504, 2.649, 9.4], [2.405, 5.298, 4.598], [3.866, 5.678, 7.454], [6.139, 7.727, 2.935], [2.169, 10.021, 4.841], [0.889, 8.527, 2.619], [7.014, 4.608, 2.661], [4.642, 8.752, 9.896], [8.662, 6.37, 1.892], [1.404, 2.83, 0.812], [6.985, 6.121, 8.159], [8.116, 5.243, 5.572], [1.185, 5.981, 6.924]], "Si": [[4.824, 2.553, 8.403], [8.247, 4.8, 1.534], [1.594, 9.448, 1.422], [0.943, 5.384, 5.391], [4.878, 6.956, 3.649], [6.501, 5.194, 9.472], [5.386, 4.207, 2.799], [9.52, 10.296, 0.149], [3.379, 9.73, 3.763], [7.795, 0.232, 2.389], [3.002, 8.748, 9.537], [2.429, 6.257, 7.961]], "Ta": [[10.473, 2.09, 1.779], [2.497, 9.876, 7.056], [9.421, 9.09, 7.793], [5.587, 1.658, 3.207], [1.872, 6.789, 3.349]]}}, "structure_relaxed_by_dft": {"cubic_cell_side_angstrom": 10.506, "positions_angstrom": {"La": [[8.065, 7.08, 4.2], [8.84, 3.192, 4.598], [6.369, 0.632, 6.322], [9.351, 5.106, 7.676], [5.858, 4.482, 6.329], [6.644, 7.97, 0.693], [7.811, 2.288, 9.493], [10.42, 9.675, 4.402], [0.051, 6.837, 0.31], [1.146, 1.858, 9.057], [2.457, 2.572, 5.155], [3.349, 4.635, 0.44], [4.447, 0.703, 0.172], [5.188, 7.678, 7.387]], "N": [[4.324, 5.65, 2.745], [5.254, 3.342, 4.27], [7.854, 4.863, 10.393], [0.374, 6.7, 4.422], [8.729, 0.955, 1.094], [5.857, 3.828, 8.765], [0.367, 3.854, 5.687], [7.433, 1.321, 3.643], [5.019, 2.939, 1.661], [9.322, 3.595, 2.01], [2.678, 10.354, 8.953], [9.439, 0.108, 8.977], [3.537, 8.041, 3.733], [5.746, 1.136, 8.78], [2.069, 8.28, 0.261], [2.763, 7.938, 8.01], [4.572, 0.417, 4.091], [0.577, 0.113, 0.847], [8.14, 9.137, 6.418]], "O": [[2.89, 10.179, 2.195], [7.542, 2.571, 6.547], [8.935, 8.734, 0.336], [1.61, 5.744, 1.761], [9.827, 3.22, 8.805], [1.853, 5.625, 9.328], [5.608, 6.725, 5.102], [6.33, 10.418, 1.58], [4.392, 2.562, 6.838], [8.487, 9.419, 3.033], [1.823, 1.224, 6.858], [5.345, 6.051, 10.359], [9.685, 7.36, 8.543], [0.548, 9.291, 6.712], [4.31, 9.71, 6.604], [0.254, 1.585, 3.608], [3.489, 2.648, 9.408], [2.427, 5.214, 4.641], [3.823, 5.67, 7.391], [6.162, 7.706, 2.85], [2.19, 10.109, 4.818], [0.981, 8.431, 2.579], [6.945, 4.746, 2.655], [4.675, 8.776, 9.846], [8.754, 6.343, 1.94], [1.407, 2.785, 0.878], [6.892, 6.18, 8.203], [8.127, 5.267, 5.597], [1.15, 6.052, 6.908]], "Si": [[4.822, 2.536, 8.426], [8.222, 4.823, 1.545], [1.637, 9.418, 1.403], [0.957, 5.393, 5.402], [4.9, 7.009, 3.622], [6.447, 5.213, 9.491], [5.338, 4.281, 2.792], [9.546, 10.237, 0.151], [3.397, 9.766, 3.758], [7.775, 0.232, 2.367], [3.036, 8.743, 9.499], [2.408, 6.264, 7.933]], "Ta": [[10.443, 2.063, 1.804], [2.483, 9.909, 7.081], [9.473, 9.07, 7.757], [5.579, 1.757, 3.231], [2.015, 6.672, 3.319]]}}, "run_times": ["a learned potential's quench at 7 K/ps in LAMMPS, 4 melts to a run, 4 runs (399 to 402 atoms): 2,717 to 3,139 s each on 4 vCPUs (AMD EPYC, Intel Xeon).", "a learned potential's quench of 6 small cells in LAMMPS (79 atoms): 207 s on 4 vCPUs (AMD EPYC).", "r²SCAN relaxation, 6 runs (79 to 81 atoms): 49 to 252 s each on 16 vCPUs (AMD EPYC, Intel Xeon).", "r²SCAN single point, 6 runs (79 to 81 atoms): 7 to 21 s each on 16 vCPUs (AMD EPYC, Intel Xeon).", "HSE06 single point, 6 runs (79 to 81 atoms): 16 to 39 s each on 16 vCPUs (AMD EPYC, Intel Xeon)."]}